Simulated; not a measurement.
{"series": "Diffusion of Ti in place of Ni, with one Ni vacancy, along interfaces of NiAl (CsCl type)", "what_changes": "the liner or cap", "about": "These values are gathered from the members' own records, and the series may have further members that aren't given here. A pair of members is compared in the methods that have both. The methods disagree on it if two put it in opposite orders, each by more than any stated margin, and it's otherwise too close to tell if one is within that margin. Signs are counted likewise. A percentage is null where the mean size is within the margin. Agreement between methods doesn't show that they're right.", "quantities": [{"quantity": "migration barrier in the easiest direction, in eV", "methods_and_checks": ["r²SCAN forms and saddles in the DFT code, from a learned potential's search, with the other methods as single points on those structures, scaled to their own lattices. They're at 0 K, with one defect in a small periodic cell. Each migration barrier counts from the lowest state in its own cell, so an interface that binds the mover can have a higher one than the crystal and still carry more. A migration barrier leaves out the cost of forming the defect. Antisites weren't sought beside a guest, while one of the host's own defects stands for any small group that was found with that atom less or more. Guests weren't tried inside the liner or cap. This sort missed its lab check, of activation energies along wires' interfaces. Differences between liners or caps were off by 0.39 eV, or 128% of their measured size. Real liners and caps are often amorphous, and ours are crystals."], "members": [{"member": "coincidence interface of NiAl(110) with O-terminated α-quartz SiO2(0001)", "note": "For Ti in place of Ni, with one Ni vacancy, at the interface: its route along [001] passes a form with an atom on another element's site, and such routes weren't sought systematically. At the interface a lone Ni vacancy's lowest route passes through antisites in r²SCAN. Those weren't sought systematically beside the guest, so the guest's barrier may be too high, and its values don't compare with that vacancy's. The clean interface already has Ni on sites of the crystal's Al (1.3 to 1.6 Å from the plane). Sites here are named by their atoms in the clean cell. So a guest or vacancy in such an atom's place is really on the other sublattice, and its binding includes that antisite's removal, while the other element in its place restores the crystal's order.", "r²SCAN": 4.15, "PBEsol": 4.1, "RPBE": 3.59}, {"member": "coincidence interface of NiAl(110) with Si-terminated 3C-SiC(111)", "note": "For Ti in place of Ni, with one Ni vacancy, at the interface: in this narrow cell it can travel through its periodic image, by a closed row of displaced atoms or by leaving a part of itself behind, which is no lone defect's route. Such forms, and the hops whose proposed paths do so, were set aside. For Ti in place of Ni, with one Ni vacancy, at the interface: its route along [001] passes a form with an atom on another element's site, and such routes weren't sought systematically.", "r²SCAN": 4.45, "PBEsol": 4.27, "RPBE": 3.98}, {"member": "coincidence interface of NiAl(110) with Ta-terminated WC-type TaN(0001)", "note": "For Ti in place of Ni, with one Ni vacancy, at the interface: in this narrow cell it can travel through its periodic image, by a closed row of displaced atoms or by leaving a part of itself behind, which is no lone defect's route. Such forms, and the hops whose proposed paths do so, were set aside. For Ti in place of Ni, with one Ni vacancy, at the interface: its route along [001] passes a form with an atom on another element's site, and such routes weren't sought systematically. At the interface a lone Ni vacancy's lowest route passes through antisites in r²SCAN. Those weren't sought systematically beside the guest, so the guest's barrier may be too high, and its values don't compare with that vacancy's.", "r²SCAN": 4.39, "PBEsol": 4.14, "RPBE": 3.78}], "agreement": {"margin": 0.05, "all methods": {"on_each_member's_sign": {"agree": 3, "disagree": 0}, "on_each_pair's_order": {"agree": 2, "disagree": 0, "too_close_to_tell": 1}}, "PBEsol against r²SCAN": {"on_each_member's_sign": {"agree": 3, "disagree": 0}, "on_each_pair's_order": {"agree": 2, "disagree": 0, "too_close_to_tell": 1}, "mean_difference": -0.16, "mean_absolute_difference_as_percent_of_the_mean_size": 3.7, "mean_absolute_difference_in_changes_between_members_as_percent_of_their_mean_size": 66.7}, "RPBE against r²SCAN": {"on_each_member's_sign": {"agree": 3, "disagree": 0}, "on_each_pair's_order": {"agree": 3, "disagree": 0}, "mean_difference": -0.547, "mean_absolute_difference_as_percent_of_the_mean_size": 12.6, "mean_absolute_difference_in_changes_between_members_as_percent_of_their_mean_size": 46.7}}}, {"quantity": "segregation energy of the lowest state, in eV (negative where it's bound)", "methods_and_checks": ["r²SCAN forms and saddles in the DFT code, from a learned potential's search, with the other methods as single points on those structures, scaled to their own lattices. They're at 0 K, with one defect in a small periodic cell. Each migration barrier counts from the lowest state in its own cell, so an interface that binds the mover can have a higher one than the crystal and still carry more. A migration barrier leaves out the cost of forming the defect. Antisites weren't sought beside a guest, while one of the host's own defects stands for any small group that was found with that atom less or more. Guests weren't tried inside the liner or cap. This sort missed its lab check, of activation energies along wires' interfaces. Differences between liners or caps were off by 0.39 eV, or 128% of their measured size. Real liners and caps are often amorphous, and ours are crystals. "], "members": [{"member": "coincidence interface of NiAl(110) with O-terminated α-quartz SiO2(0001)", "note": "For Ti in place of Ni, with one Ni vacancy, at the interface: its route along [001] passes a form with an atom on another element's site, and such routes weren't sought systematically. At the interface a lone Ni vacancy's lowest route passes through antisites in r²SCAN. Those weren't sought systematically beside the guest, so the guest's barrier may be too high, and its values don't compare with that vacancy's. The clean interface already has Ni on sites of the crystal's Al (1.3 to 1.6 Å from the plane). Sites here are named by their atoms in the clean cell. So a guest or vacancy in such an atom's place is really on the other sublattice, and its binding includes that antisite's removal, while the other element in its place restores the crystal's order.", "r²SCAN": -3.96, "PBEsol": -3.8, "RPBE": -3.51}, {"member": "coincidence interface of NiAl(110) with Si-terminated 3C-SiC(111)", "note": "For Ti in place of Ni, with one Ni vacancy, at the interface: in this narrow cell it can travel through its periodic image, by a closed row of displaced atoms or by leaving a part of itself behind, which is no lone defect's route. Such forms, and the hops whose proposed paths do so, were set aside. For Ti in place of Ni, with one Ni vacancy, at the interface: its route along [001] passes a form with an atom on another element's site, and such routes weren't sought systematically.", "r²SCAN": -2.49, "PBEsol": -2.35, "RPBE": -2.18}, {"member": "coincidence interface of NiAl(110) with Ta-terminated WC-type TaN(0001)", "note": "For Ti in place of Ni, with one Ni vacancy, at the interface: in this narrow cell it can travel through its periodic image, by a closed row of displaced atoms or by leaving a part of itself behind, which is no lone defect's route. Such forms, and the hops whose proposed paths do so, were set aside. For Ti in place of Ni, with one Ni vacancy, at the interface: its route along [001] passes a form with an atom on another element's site, and such routes weren't sought systematically. At the interface a lone Ni vacancy's lowest route passes through antisites in r²SCAN. Those weren't sought systematically beside the guest, so the guest's barrier may be too high, and its values don't compare with that vacancy's.", "r²SCAN": -1.68, "PBEsol": -1.56, "RPBE": -1.49}], "agreement": {"margin": 0.05, "all methods": {"on_each_member's_sign": {"agree": 3, "disagree": 0}, "on_each_pair's_order": {"agree": 3, "disagree": 0}}, "PBEsol against r²SCAN": {"on_each_member's_sign": {"agree": 3, "disagree": 0}, "on_each_pair's_order": {"agree": 3, "disagree": 0}, "mean_difference": 0.14, "mean_absolute_difference_as_percent_of_the_mean_size": 5.2, "mean_absolute_difference_in_changes_between_members_as_percent_of_their_mean_size": 1.8}, "RPBE against r²SCAN": {"on_each_member's_sign": {"agree": 3, "disagree": 0}, "on_each_pair's_order": {"agree": 3, "disagree": 0}, "mean_difference": 0.317, "mean_absolute_difference_as_percent_of_the_mean_size": 11.7, "mean_absolute_difference_in_changes_between_members_as_percent_of_their_mean_size": 11.4}}}, {"quantity": "migration barrier in the easiest direction less the perfect crystal's, in eV", "methods_and_checks": ["r²SCAN forms and saddles in the DFT code, from a learned potential's search, with the other methods as single points on those structures, scaled to their own lattices. They're at 0 K, with one defect in a small periodic cell. Each migration barrier counts from the lowest state in its own cell, so an interface that binds the mover can have a higher one than the crystal and still carry more. A migration barrier leaves out the cost of forming the defect. Antisites weren't sought beside a guest, while one of the host's own defects stands for any small group that was found with that atom less or more. Guests weren't tried inside the liner or cap. This sort missed its lab check, of activation energies along wires' interfaces. Differences between liners or caps were off by 0.39 eV, or 128% of their measured size. Real liners and caps are often amorphous, and ours are crystals."], "members": [{"member": "coincidence interface of NiAl(110) with O-terminated α-quartz SiO2(0001)", "note": "For Ti in place of Ni, with one Ni vacancy, at the interface: its route along [001] passes a form with an atom on another element's site, and such routes weren't sought systematically. At the interface a lone Ni vacancy's lowest route passes through antisites in r²SCAN. Those weren't sought systematically beside the guest, so the guest's barrier may be too high, and its values don't compare with that vacancy's. The clean interface already has Ni on sites of the crystal's Al (1.3 to 1.6 Å from the plane). Sites here are named by their atoms in the clean cell. So a guest or vacancy in such an atom's place is really on the other sublattice, and its binding includes that antisite's removal, while the other element in its place restores the crystal's order.", "r²SCAN": 1.28, "PBEsol": 1.37, "RPBE": 1.12}, {"member": "coincidence interface of NiAl(110) with Si-terminated 3C-SiC(111)", "note": "For Ti in place of Ni, with one Ni vacancy, at the interface: in this narrow cell it can travel through its periodic image, by a closed row of displaced atoms or by leaving a part of itself behind, which is no lone defect's route. Such forms, and the hops whose proposed paths do so, were set aside. For Ti in place of Ni, with one Ni vacancy, at the interface: its route along [001] passes a form with an atom on another element's site, and such routes weren't sought systematically.", "r²SCAN": 1.58, "PBEsol": 1.54, "RPBE": 1.51}, {"member": "coincidence interface of NiAl(110) with Ta-terminated WC-type TaN(0001)", "note": "For Ti in place of Ni, with one Ni vacancy, at the interface: in this narrow cell it can travel through its periodic image, by a closed row of displaced atoms or by leaving a part of itself behind, which is no lone defect's route. Such forms, and the hops whose proposed paths do so, were set aside. For Ti in place of Ni, with one Ni vacancy, at the interface: its route along [001] passes a form with an atom on another element's site, and such routes weren't sought systematically. At the interface a lone Ni vacancy's lowest route passes through antisites in r²SCAN. Those weren't sought systematically beside the guest, so the guest's barrier may be too high, and its values don't compare with that vacancy's.", "r²SCAN": 1.52, "PBEsol": 1.4, "RPBE": 1.31}], "agreement": {"margin": 0.05, "all methods": {"on_each_member's_sign": {"agree": 3, "disagree": 0}, "on_each_pair's_order": {"agree": 2, "disagree": 0, "too_close_to_tell": 1}}, "PBEsol against r²SCAN": {"on_each_member's_sign": {"agree": 3, "disagree": 0}, "on_each_pair's_order": {"agree": 2, "disagree": 0, "too_close_to_tell": 1}, "mean_difference": -0.0233, "mean_absolute_difference_as_percent_of_the_mean_size": 5.7, "mean_absolute_difference_in_changes_between_members_as_percent_of_their_mean_size": 70.0}, "RPBE against r²SCAN": {"on_each_member's_sign": {"agree": 3, "disagree": 0}, "on_each_pair's_order": {"agree": 3, "disagree": 0}, "mean_difference": -0.147, "mean_absolute_difference_as_percent_of_the_mean_size": 10.0, "mean_absolute_difference_in_changes_between_members_as_percent_of_their_mean_size": 46.7}}}, {"quantity": "activation energy of that mover's dilute flux in the easiest direction less the perfect crystal's, in eV (with the segregation energy counted)", "methods_and_checks": ["r²SCAN forms and saddles in the DFT code, from a learned potential's search, with the other methods as single points on those structures, scaled to their own lattices. They're at 0 K, with one defect in a small periodic cell. Each migration barrier counts from the lowest state in its own cell, so an interface that binds the mover can have a higher one than the crystal and still carry more. A migration barrier leaves out the cost of forming the defect. Antisites weren't sought beside a guest, while one of the host's own defects stands for any small group that was found with that atom less or more. Guests weren't tried inside the liner or cap. This sort missed its lab check, of activation energies along wires' interfaces. Differences between liners or caps were off by 0.39 eV, or 128% of their measured size. Real liners and caps are often amorphous, and ours are crystals. "], "members": [{"member": "coincidence interface of NiAl(110) with O-terminated α-quartz SiO2(0001)", "note": "For Ti in place of Ni, with one Ni vacancy, at the interface: its route along [001] passes a form with an atom on another element's site, and such routes weren't sought systematically. At the interface a lone Ni vacancy's lowest route passes through antisites in r²SCAN. Those weren't sought systematically beside the guest, so the guest's barrier may be too high, and its values don't compare with that vacancy's. The clean interface already has Ni on sites of the crystal's Al (1.3 to 1.6 Å from the plane). Sites here are named by their atoms in the clean cell. So a guest or vacancy in such an atom's place is really on the other sublattice, and its binding includes that antisite's removal, while the other element in its place restores the crystal's order.", "r²SCAN": -2.68, "PBEsol": -2.43, "RPBE": -2.39}, {"member": "coincidence interface of NiAl(110) with Si-terminated 3C-SiC(111)", "note": "For Ti in place of Ni, with one Ni vacancy, at the interface: in this narrow cell it can travel through its periodic image, by a closed row of displaced atoms or by leaving a part of itself behind, which is no lone defect's route. Such forms, and the hops whose proposed paths do so, were set aside. For Ti in place of Ni, with one Ni vacancy, at the interface: its route along [001] passes a form with an atom on another element's site, and such routes weren't sought systematically.", "r²SCAN": -0.91, "PBEsol": -0.81, "RPBE": -0.66}, {"member": "coincidence interface of NiAl(110) with Ta-terminated WC-type TaN(0001)", "note": "For Ti in place of Ni, with one Ni vacancy, at the interface: in this narrow cell it can travel through its periodic image, by a closed row of displaced atoms or by leaving a part of itself behind, which is no lone defect's route. Such forms, and the hops whose proposed paths do so, were set aside. For Ti in place of Ni, with one Ni vacancy, at the interface: its route along [001] passes a form with an atom on another element's site, and such routes weren't sought systematically. At the interface a lone Ni vacancy's lowest route passes through antisites in r²SCAN. Those weren't sought systematically beside the guest, so the guest's barrier may be too high, and its values don't compare with that vacancy's.", "r²SCAN": -0.16, "PBEsol": -0.15, "RPBE": -0.18}], "agreement": {"margin": 0.05, "all methods": {"on_each_member's_sign": {"agree": 3, "disagree": 0}, "on_each_pair's_order": {"agree": 3, "disagree": 0}}, "PBEsol against r²SCAN": {"on_each_member's_sign": {"agree": 3, "disagree": 0}, "on_each_pair's_order": {"agree": 3, "disagree": 0}, "mean_difference": 0.12, "mean_absolute_difference_as_percent_of_the_mean_size": 9.6, "mean_absolute_difference_in_changes_between_members_as_percent_of_their_mean_size": 9.5}, "RPBE against r²SCAN": {"on_each_member's_sign": {"agree": 3, "disagree": 0}, "on_each_pair's_order": {"agree": 3, "disagree": 0}, "mean_difference": 0.173, "mean_absolute_difference_as_percent_of_the_mean_size": 14.9, "mean_absolute_difference_in_changes_between_members_as_percent_of_their_mean_size": 12.3}}}]}